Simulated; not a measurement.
{"series": "Adsorption of SiH4 on the H-ended close-packed faces of group IV", "what_changes": "the crystal", "about": "These values are gathered from the members' own records, and the series may have further members that aren't given here. A pair of members is compared in the methods that have both. The methods disagree on it if two put it in opposite orders, each by more than any stated margin, and it's otherwise too close to tell if one is within that margin. Signs are counted likewise. A percentage is null where the mean size is within the margin. Agreement between methods doesn't show that they're right.", "quantities": [{"quantity": "adsorption energy, in eV", "methods_and_checks": ["Plane-wave PAW DFT, with one adsorbate in a periodic slab's cell. A learned potential proposed the poses, r²SCAN+rVV10 relaxed the best, and the other functionals took its lowest structure, which they relaxed again on metals and left as it was elsewhere, so another form may be lower in them. Each value is for the lowest structure found in which the adsorbate stays whole, counted from the clean slab and the free adsorbate, and is negative for binding. A member that reacted in every start, or in effect in its lowest structure, is missing. Reactions weren't searched for and no barrier was calculated, so a member with no remark on a lower product may be only metastable too. Members can also differ in their cell, as each one's coverage shows, and unlike surfaces in their slab's thickness and in how fully they're ended."], "members": [{"member": "diamond(111), with one H on each top C atom", "note": "1.1 per nm²; no bond to the surface; its class is unchecked against measurements", "r²SCAN+rVV10": -0.17, "rev-vdW-DF2": -0.16, "RPBE-D3": -0.17, "HSE06-D3": -0.21, "ωB97M-V": -0.21}, {"member": "4H-SiC(000-1), with one H on each top C atom", "note": "1.0 per nm²; no bond to the surface; its class is unchecked against measurements", "r²SCAN+rVV10": -0.16, "rev-vdW-DF2": -0.17, "RPBE-D3": -0.2, "HSE06-D3": -0.25, "ωB97M-V": -0.21}, {"member": "4H-SiC(0001), with one H on each top Si atom", "note": "1.0 per nm²; no bond to the surface; its class is unchecked against measurements", "r²SCAN+rVV10": -0.13, "rev-vdW-DF2": -0.14, "RPBE-D3": -0.15, "HSE06-D3": -0.21, "ωB97M-V": -0.17}, {"member": "Si(111), with one H on each top Si atom", "note": "0.9 per nm²; no bond to the surface; its class is unchecked against measurements", "r²SCAN+rVV10": -0.12, "rev-vdW-DF2": -0.14, "RPBE-D3": -0.14, "HSE06-D3": -0.21, "ωB97M-V": -0.17}, {"member": "Ge(111), with one H on each top Ge atom", "note": "0.8 per nm²; no bond to the surface; its class is unchecked against measurements", "r²SCAN+rVV10": -0.13, "rev-vdW-DF2": -0.13, "RPBE-D3": -0.14, "HSE06-D3": -0.23, "ωB97M-V": -0.19}], "agreement": {"margin": 0.05, "all methods": {"on_each_member's_sign": {"agree": 5, "disagree": 0}, "on_each_pair's_order": {"agree": 0, "disagree": 0, "too_close_to_tell": 10}}, "rev-vdW-DF2 against r²SCAN+rVV10": {"on_each_member's_sign": {"agree": 5, "disagree": 0}, "on_each_pair's_order": {"agree": 0, "disagree": 0, "too_close_to_tell": 10}, "mean_difference": -0.006, "mean_absolute_difference_as_percent_of_the_mean_size": 7.0, "mean_absolute_difference_in_changes_between_members_as_percent_of_their_mean_size": null}, "RPBE-D3 against r²SCAN+rVV10": {"on_each_member's_sign": {"agree": 5, "disagree": 0}, "on_each_pair's_order": {"agree": 0, "disagree": 0, "too_close_to_tell": 10}, "mean_difference": -0.018, "mean_absolute_difference_as_percent_of_the_mean_size": 12.7, "mean_absolute_difference_in_changes_between_members_as_percent_of_their_mean_size": null}, "HSE06-D3 against r²SCAN+rVV10": {"on_each_member's_sign": {"agree": 5, "disagree": 0}, "on_each_pair's_order": {"agree": 0, "disagree": 0, "too_close_to_tell": 10}, "mean_difference": -0.08, "mean_absolute_difference_as_percent_of_the_mean_size": 56.3, "mean_absolute_difference_in_changes_between_members_as_percent_of_their_mean_size": null}, "ωB97M-V against r²SCAN+rVV10": {"on_each_member's_sign": {"agree": 5, "disagree": 0}, "on_each_pair's_order": {"agree": 0, "disagree": 0, "too_close_to_tell": 10}, "mean_difference": -0.048, "mean_absolute_difference_as_percent_of_the_mean_size": 33.8, "mean_absolute_difference_in_changes_between_members_as_percent_of_their_mean_size": null}}}]}